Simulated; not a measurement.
{"formula": "TlGd(CO3)2", "space_group": "C2/c", "property": "altermagnetism and spin splitting", "method": {"name": "r²SCAN", "program": "dft", "known_error": "Its classing of a given order agreed with a second analysis for all 137 antiferromagnets in our tests, so it is as sure as the calculated order and structure."}, "notes": ["These values belong to the calculated collinear order, which may well not be the real one, and another order would have others.", "The values leave out spin–orbit coupling.", "The remaining notes are on the crystal's structure and ground state.", "The gap in r²SCAN is typically 20 to 30% too narrow, by our tests.", "With spin–orbit coupling a gap in r²SCAN is usually too narrow, so it needn't be nearer the real one than the gap without.", "r²SCAN can choose the wrong magnetic order, or give one to a crystal that really has none."], "caution": "The crystal's structure or ground state is in some doubt; see the notes after the results.", "structure": {"cell": {"a": 8.849, "b": 9.452, "c": 7.11, "beta": 111.29}, "sites": [["Tl", "4e", 0, 0.1092, 0.25], ["Gd", "4e", 0, 0.5992, 0.25], ["C", "8f", 0.2273, 0.3779, 0.2519], ["O", "8f", 0.0854, 0.3812, 0.1062], ["O", "8f", 0.1719, 0.22, 0.7342], ["O", "8f", 0.2433, 0.0211, 0.6186]], "relaxed_in": "r²SCAN", "starting_structure": "a guess, made by putting other elements into another crystal's structure, and relaxing or resizing it with learned potentials"}, "values": {"is_altermagnet": false, "largest_spin_moment_within_a_sphere_μB": 6.87}, "ground_state": {"method": "r²SCAN", "program": "dft", "energy_above_hull_meV_per_atom": 0, "magnetic_order": "antiferromagnetic", "kind_of_order_is_decided_in_this_method": false}, "notes_on_the_results": {"notes": ["In the calculated order, spins are opposed in all of the Gd–Gd pairs at 4.02 Å and in all at 5.38 Å. The real crystal's pattern can be another.", "It isn't an altermagnet, since an inversion takes one spin's atoms to the other's, which makes the two spins' bands the same at every k-point. None of the orders that were searched is one.", "The remaining notes are on the crystal's structure and ground state.", "The magnetic order is undecided, since the lowest states are too close to rank with confidence."]}}